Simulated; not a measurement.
{"material": "I4/mmm ZrH₂(101) on P4₂/mnm GeO₂(100)", "family": "metals on semiconductors and insulators", "design": {"substrate": "GeO2", "film": "ZrH2", "fit": 1}, "method": "One abrupt interface between two stoichiometric slabs in vacuum, at 0 K, with the film strained to the substrate. Indices are on the axes of each space group's standard setting. Each crystal was relaxed beforehand in r²SCAN+rVV10 in VASP. The learned potential PET-MAD ranked its faces and endings, and with D3 chose the arrangement, and but for magnetic metals and some other magnets set the film's thinning and inner displacements and each slab's far face, which DFT holds as they are. r²SCAN+rVV10 in our DFT code (PAW, 480 eV, dipole correction) relaxed up to 6 Å on each side of the interface, and the same atoms of each slab alone, for up to three pairs of endings. The values are those of the pair with the highest work of separation less the cost of its two cuts, which is the potential's less what the bare slabs gain in DFT. Band edges are those of the unstrained bulk crystals in HSE06, plus any spin–orbit shift from r²SCAN in VASP, lined up by the atoms' potentials in each slab's middle, and followed to the interface along any field there.", "check_against_measurements": {"summary": "The barriers were compared with published measurements on 249 pairs, whatever face was measured and with a pair's two barriers related by its measured gap, and were 0.45 eV off for electrons and 0.53 for holes (root mean square), with the largest misses on wide gaps. Their differences between two substrates under one metal beat predicting none, though for electrons only narrowly without the gaps of over 5 eV, but those between two metals on one substrate didn't: they were 0.44 eV off against 0.38, though 70% of those measured at 0.2 eV or more had the right sign. The works were compared with those of 62 pairs, mostly from liquid drops on ceramics or glass and then raised by 28% (the median by which the solid metals' calculated surface energies exceed their liquids' measured surface tensions), and were 0.76 J/m² too high on average, most of all on nitrides, SiC and diamond, and their differences were worse than predicting none (1.04 against 0.54 J/m²). The dipole is unchecked. Where two metals' barriers were calculated to differ by 0.65 eV or more, the measured difference was typically a third of that, so a ranking of metals is the calculation's, and may not hold in real contacts. The 25 electron barriers that were calculated at 0.6 eV or less, with 1.5 eV or more for holes, were 0.5 eV too low on average. About a fifth of the library was added after this comparison: most of its magnets, ordered alloys and semimetals, every crystal of over 24 atoms, and those with Pr, Nd or a noble gas. Eleven electron barriers with those metals, seven of them Cr's, were then 0.77 eV off, or 0.43 without Cr on BN, which was 2.2 eV too low. Three more were stopped unfinished.", "properties": {"electron barrier": {"bar": "missed, with an error in a change of substrate of 0.63 eV, against a bar of 0.40 and 1.31 for predicting no change", "least_change_taken_as_resolved": "0.65 eV"}, "hole barrier": {"bar": "missed, with an error in a change of substrate of 0.80 eV, against a bar of 0.40 and 1.71 for predicting no change", "least_change_taken_as_resolved": "0.8 eV"}}, "failed": {"a barrier's change between two metals on one substrate": "an error of 0.44 eV, against a bar of 0.40 and 0.38 for predicting no change", "work of separation": "an error in a change of 1.04 J/m², against a bar of 0.45 and 0.54 for predicting no change"}}, "known_limit": "Against measurements of liquid metals on crystals with a gap, this method's works of separation did worse than predicting no change. They are those of ideal, clean faces, and can be many times the measured ones, above all on diamond, SiC and nitrides.", "warnings": ["Nothing tests how far the two crystals would react in time, or whether this interface could be grown. Other faces, endings or oxygen contents can give very different values."], "caution": "Some of these results are doubtful; see the notes after them.", "substrate": {"formula": "GeO2", "space_group": "P4_2/mnm", "lattice_lengths_A": [4.4, 4.4, 2.875], "face": "(100)", "cells_in_the_ending": 1, "outer_planes_before_relaxing": "O, Ge at 0.9 Å, O at 1.7 Å, O at 2.2 Å", "on_the_relaxed_bare_face": "each element's outermost atom lies at a depth of 0.0 Å for O and 1.0 Å for Ge", "hse06_gap_eV": 3.75, "r2scan_rvv10_gap_without_spin_orbit_coupling_eV": 2.51, "spin_orbit_coupling_included": true, "bare_ionisation_energy_eV": 9.57, "bare_electron_affinity_eV": 5.82}, "film": {"formula": "ZrH2", "space_group": "I4/mmm", "lattice_lengths_A": [3.508, 3.508, 4.443], "face": "(101)", "cells_in_the_ending": 1, "outer_planes_before_relaxing": "H, Zr at 0.7 Å, H at 1.4 Å, H at 2.8 Å", "on_the_relaxed_bare_face": "each element's outermost atom lies at a depth of 0.0 Å for H and 0.8 Å for Zr", "note": "The lattice lengths are the unstrained crystal's, and the bare levels the strained film's.", "bare_work_function_eV": 3.75}, "fit": "5 cells of ZrH₂(101) on 4 of GeO₂(100), with [10-1] along [001], in 50.6 Å² and 156 atoms; the film is strained by +1.6% and +0.3% in the plane and −0.7% along its normal", "values": {"electron_barrier_eV": -0.09, "hole_barrier_eV": 3.84, "work_of_separation_J_per_m2": 1.9, "shortest_distance_across_A": 2.04, "interface_dipole_eV": -1.98}, "standard_errors": {"electron_barrier_eV": 0.2, "hole_barrier_eV": 0.2, "interface_dipole_eV": 0.2}, "definitions": {"electron_barrier_eV": "The substrate's conduction edge less the Fermi level.", "hole_barrier_eV": "The Fermi level less the substrate's valence edge.", "work_of_separation_J_per_m2": "The energy to part the interface into two relaxed slabs, with the film still strained.", "shortest_distance_across_A": "The shortest distance between an atom of the substrate and one of the film.", "interface_dipole_eV": "How far joining raises the film's levels against the substrate's, from where a common vacuum level puts them.", "standard_errors": "Rough allowances for tied endings, a field in a slab, charge in r²SCAN's bands or a semimetal's gap on the k-mesh. They aren't statistical, and leave out the method's own error."}, "search": ["the learned potential PET-MAD, with D3's dispersion, relaxed 32 placings, and has a work of separation of 2.01 J/m² for this one", "GeO₂ ends, before relaxing and in one cell of its face, in O, Ge at 0.9 Å, O at 1.7 Å, O at 2.2 Å", "ZrH₂ ends, before relaxing and in one cell of its face, in H, Zr at 0.7 Å, H at 1.4 Å, H at 2.8 Å"], "other_endings": [], "bonding": "shortest distance across 2.04 Å (Zr–O, the film's atom first); contacts within 1.17 times their covalent radii and 0.7 Å of both atoms' shortest: Zr–O 15.8 per nm² at 2.04–2.52 Å, Zr–Ge 4.0 per nm² at 2.81 Å", "structure": {"cell_A": [[-5.751, 0.0, 0.0], [-2.875, -8.799, 0.0], [0.0, 0.0, 43.2]], "symbols": "O Ge O O Ge O O Ge O O Ge O O Ge O O Ge O O Ge O O Ge O O Ge O O Ge O O Ge O O Ge O O Ge O O Ge O O Ge O O Ge O O Ge O O Ge O O Ge O O Ge O O Ge O O Ge O O Ge O O Ge O O Ge O O Ge O O Ge O O Ge O O Ge O O Ge O O Ge O O Ge O H Zr H H Zr H H Zr H H Zr H H Zr H H Zr H H Zr H H Zr H H Zr H H Zr H H Zr H H Zr H H Zr H H Zr H H Zr H H Zr H H Zr H H Zr H H Zr H H Zr H", "substrate_atoms": 96, "positions_from_the_learned_potential_A": [[-5.75, -2.8, 7.36], [-4.31, -2.27, 8.33], [-5.75, -1.2, 9.1], [-4.31, -3.48, 9.71], [-5.75, -4.4, 10.53], [-4.31, -0.85, 11.37], [-5.75, -3.05, 11.88], [-4.31, -2.2, 12.73], [-5.75, -1.34, 13.59], [-4.31, -3.54, 14.07], [-5.75, -4.4, 14.93], [-4.31, -0.86, 15.79], [-5.75, -3.06, 16.27], [-4.31, -2.2, 17.13], [-5.75, -1.34, 17.98], [-4.31, -3.54, 18.47], [-5.75, -4.4, 19.33], [-4.29, -0.86, 20.21], [-5.77, -3.05, 20.7], [-4.33, -2.21, 21.48], [-5.75, -1.28, 22.35], [-4.4, -3.46, 22.98], [-5.84, -4.4, 23.72], [-4.87, -0.64, 25.24], [-2.88, -2.8, 7.36], [-1.44, -2.27, 8.33], [-2.88, -1.2, 9.1], [-1.44, -3.48, 9.71], [-2.88, -4.4, 10.53], [-1.44, -0.85, 11.37], [-2.88, -3.05, 11.88], [-1.44, -2.2, 12.73], [-2.88, -1.34, 13.59], [-1.44, -3.54, 14.07], [-2.88, -4.4, 14.93], [-1.44, -0.86, 15.79], [-2.88, -3.06, 16.27], [-1.44, -2.2, 17.13], [-2.88, -1.34, 17.98], [-1.44, -3.54, 18.47], [-2.88, -4.4, 19.33], [-1.46, -0.85, 20.21], [-2.88, -3.09, 20.69], [-1.46, -2.18, 21.47], [-2.93, -1.5, 22.52], [-1.39, -3.32, 22.96], [-2.89, -2.84, 23.97], [-1.52, -0.69, 24.62], [-5.75, -7.2, 7.36], [-4.31, -6.67, 8.33], [-5.75, -5.6, 9.1], [-4.31, -7.88, 9.71], [-5.75, -8.8, 10.53], [-4.31, -5.25, 11.37], [-5.75, -7.45, 11.88], [-4.31, -6.6, 12.73], [-5.75, -5.74, 13.59], [-4.31, -7.94, 14.07], [-2.88, 0.0, 14.93], [-4.31, -5.26, 15.79], [-5.75, -7.46, 16.27], [-4.31, -6.6, 17.13], [-5.75, -5.74, 17.98], [-4.31, -7.94, 18.47], [-2.88, 0.0, 19.33], [-4.33, -5.24, 20.21], [-5.74, -7.45, 20.8], [-4.24, -6.53, 21.56], [-5.74, -5.76, 22.55], [-4.24, -7.77, 23.04], [-5.63, -8.02, 24.25], [-4.83, -4.4, 25.34], [-2.88, -7.2, 7.36], [-7.19, -6.67, 8.33], [-2.88, -5.6, 9.1], [-7.19, -7.88, 9.71], [-2.88, -8.8, 10.53], [-7.19, -5.25, 11.37], [-2.88, -7.45, 11.88], [-7.19, -6.6, 12.73], [-2.88, -5.74, 13.59], [-7.19, -7.94, 14.07], [0.0, 0.0, 14.93], [-7.19, -5.26, 15.79], [-2.88, -7.46, 16.27], [-7.19, -6.6, 17.13], [-2.88, -5.74, 17.98], [-7.19, -7.94, 18.47], [0.0, 0.0, 19.33], [-7.17, -5.25, 20.2], [-2.87, -7.54, 20.71], [-7.22, -6.57, 21.56], [-2.83, -5.74, 22.37], [-7.17, -7.94, 23.11], [-5.76, -0.09, 23.66], [-7.22, -4.87, 24.8], [-4.22, -0.76, 35.84], [-0.41, -0.77, 35.0], [-2.41, -0.77, 34.37], [-0.68, -0.77, 32.99], [-2.67, -0.77, 32.25], [-4.65, -0.77, 31.59], [-2.84, -0.76, 30.19], [-4.8, -0.78, 29.54], [-1.01, -0.77, 28.82], [-4.85, -0.86, 27.53], [-3.99, -2.55, 26.54], [-2.95, -0.79, 26.59], [-4.22, -7.8, 35.84], [-6.16, -7.81, 35.0], [-8.16, -7.81, 34.37], [-6.43, -7.81, 32.99], [-2.67, -7.81, 32.25], [-4.65, -7.81, 31.59], [-2.83, -7.82, 30.19], [-4.8, -7.81, 29.53], [-6.75, -7.82, 28.81], [-4.87, -7.8, 27.43], [-0.98, -0.76, 26.69], [-3.09, -7.59, 26.09], [-7.1, -6.04, 35.84], [-3.29, -6.05, 35.0], [-5.28, -6.05, 34.37], [-3.56, -6.05, 32.99], [-5.55, -6.05, 32.25], [-7.52, -6.05, 31.59], [-5.71, -6.05, 30.19], [-7.68, -6.06, 29.54], [-3.89, -6.03, 28.81], [-2.02, -6.07, 27.44], [-6.87, -7.88, 26.74], [-5.93, -6.19, 26.39], [-4.22, -4.28, 35.84], [-6.16, -4.29, 35.0], [-2.41, -4.29, 34.37], [-6.43, -4.29, 32.99], [-2.67, -4.29, 32.25], [-4.65, -4.29, 31.59], [-2.84, -4.29, 30.18], [-4.81, -4.27, 29.55], [-6.78, -4.29, 28.85], [-4.88, -4.18, 27.57], [-4.0, -5.96, 26.77], [-2.96, -4.24, 26.72], [-1.35, -2.52, 35.84], [-3.29, -2.53, 35.0], [-5.28, -2.53, 34.37], [-3.56, -2.53, 32.99], [-5.55, -2.53, 32.25], [-1.77, -2.53, 31.59], [-5.72, -2.52, 30.19], [-1.95, -2.53, 29.52], [-3.87, -2.53, 28.72], [-1.98, -2.51, 27.39], [-6.74, -4.34, 26.69], [-6.0, -2.54, 26.2]], "relaxed_positions_A": [[-5.75, -2.8, 7.36], [-4.31, -2.27, 8.33], [-5.75, -1.2, 9.1], [-4.31, -3.48, 9.71], [-5.75, -4.4, 10.53], [-4.31, -0.85, 11.37], [-5.75, -3.05, 11.88], [-4.31, -2.2, 12.73], [-5.75, -1.34, 13.59], [-4.31, -3.54, 14.07], [-5.75, -4.4, 14.93], [-4.31, -0.86, 15.79], [-5.75, -3.06, 16.27], [-4.31, -2.2, 17.13], [-5.75, -1.34, 17.98], [-4.31, -3.54, 18.47], [-5.75, -4.4, 19.33], [-4.3, -0.87, 20.18], [-5.77, -3.05, 20.68], [-4.33, -2.22, 21.49], [-5.75, -1.27, 22.32], [-4.41, -3.47, 22.97], [-5.84, -4.41, 23.73], [-4.89, -0.64, 25.22], [-2.88, -2.8, 7.36], [-1.44, -2.27, 8.33], [-2.88, -1.2, 9.1], [-1.44, -3.48, 9.71], [-2.88, -4.4, 10.53], [-1.44, -0.85, 11.37], [-2.88, -3.05, 11.88], [-1.44, -2.2, 12.73], [-2.88, -1.34, 13.59], [-1.44, -3.54, 14.07], [-2.88, -4.4, 14.93], [-1.44, -0.86, 15.79], [-2.88, -3.06, 16.27], [-1.44, -2.2, 17.13], [-2.88, -1.34, 17.98], [-1.44, -3.54, 18.47], [-2.88, -4.4, 19.33], [-1.46, -0.86, 20.18], [-2.88, -3.08, 20.66], [-1.46, -2.18, 21.48], [-2.93, -1.51, 22.5], [-1.38, -3.32, 22.95], [-2.87, -2.89, 23.99], [-1.54, -0.68, 24.57], [-5.75, -7.2, 7.36], [-4.31, -6.67, 8.33], [-5.75, -5.6, 9.1], [-4.31, -7.88, 9.71], [-5.75, -8.8, 10.53], [-4.31, -5.25, 11.37], [-5.75, -7.45, 11.88], [-4.31, -6.6, 12.73], [-5.75, -5.74, 13.59], [-4.31, -7.94, 14.07], [-2.88, 0.0, 14.93], [-4.31, -5.26, 15.79], [-5.75, -7.46, 16.27], [-4.31, -6.6, 17.13], [-5.75, -5.74, 17.98], [-4.31, -7.94, 18.47], [-2.88, 0.0, 19.33], [-4.33, -5.25, 20.18], [-5.73, -7.45, 20.77], [-4.24, -6.53, 21.56], [-5.74, -5.75, 22.51], [-4.23, -7.73, 23.04], [-5.62, -7.99, 24.25], [-4.84, -4.45, 25.34], [-2.88, -7.2, 7.36], [-7.19, -6.67, 8.33], [-2.88, -5.6, 9.1], [-7.19, -7.88, 9.71], [-2.88, -8.8, 10.53], [-7.19, -5.25, 11.37], [-2.88, -7.45, 11.88], [-7.19, -6.6, 12.73], [-2.88, -5.74, 13.59], [-7.19, -7.94, 14.07], [0.0, 0.0, 14.93], [-7.19, -5.26, 15.79], [-2.88, -7.46, 16.27], [-7.19, -6.6, 17.13], [-2.88, -5.74, 17.98], [-7.19, -7.94, 18.47], [0.0, 0.0, 19.33], [-7.17, -5.26, 20.17], [-2.87, -7.53, 20.69], [-7.22, -6.6, 21.57], [-2.83, -5.71, 22.32], [-7.18, -7.95, 23.05], [-5.76, -0.08, 23.66], [-7.24, -4.88, 24.76], [-4.09, -0.8, 35.83], [-0.28, -0.8, 34.99], [-2.27, -0.8, 34.36], [-0.55, -0.8, 32.97], [-2.54, -0.8, 32.24], [-4.51, -0.8, 31.57], [-2.8, -0.8, 30.17], [-4.79, -0.81, 29.51], [-1.0, -0.8, 28.81], [-4.89, -0.89, 27.52], [-4.0, -2.59, 26.55], [-2.98, -0.82, 26.53], [-4.09, -7.84, 35.83], [-6.03, -7.84, 34.99], [-8.02, -7.84, 34.36], [-6.3, -7.84, 32.97], [-2.54, -7.84, 32.24], [-4.51, -7.84, 31.57], [-2.79, -7.84, 30.19], [-4.79, -7.84, 29.52], [-6.74, -7.84, 28.83], [-4.88, -7.83, 27.43], [-1.01, -0.8, 26.65], [-3.11, -7.52, 26.0], [-6.96, -6.08, 35.83], [-3.15, -6.08, 34.99], [-5.15, -6.08, 34.36], [-3.42, -6.08, 32.97], [-5.41, -6.08, 32.24], [-7.39, -6.08, 31.57], [-5.66, -6.08, 30.19], [-7.66, -6.07, 29.54], [-3.86, -6.07, 28.87], [-2.03, -6.09, 27.45], [-6.91, -7.91, 26.74], [-5.97, -6.21, 26.45], [-4.09, -4.32, 35.83], [-6.03, -4.32, 34.99], [-2.27, -4.32, 34.36], [-6.3, -4.32, 32.97], [-2.54, -4.32, 32.24], [-4.51, -4.32, 31.57], [-2.79, -4.31, 30.18], [-4.79, -4.3, 29.53], [-6.76, -4.3, 28.85], [-4.9, -4.2, 27.57], [-4.03, -5.97, 26.85], [-2.96, -4.28, 26.64], [-1.21, -2.56, 35.83], [-3.15, -2.56, 34.99], [-5.15, -2.56, 34.36], [-3.42, -2.56, 32.97], [-5.41, -2.56, 32.24], [-1.64, -2.56, 31.57], [-5.68, -2.55, 30.18], [-1.94, -2.55, 29.5], [-3.86, -2.55, 28.75], [-1.99, -2.53, 27.4], [-6.75, -4.34, 26.67], [-6.11, -2.56, 26.01]], "largest_force_eV_per_A": 0.058}, "notes_on_the_results": {"warnings": ["The Fermi level has reached r²SCAN's own conduction band, whose carriers hold it back, so the barriers are less sure. The edges are read just behind the relaxed atoms.", "A negative barrier's size isn't reliable, since the edges were corrected after the charge had settled, and the k-mesh misses the band's extremum. It means that there is little or no barrier, and that the other is about the gap.", "The joined cell has rearranged, moving an atom of Ge in GeO₂ by 1.5 Å, and another search could end elsewhere.", "The crystals have begun to react or mix, and the values include that. These atoms have lost at least half of their shortest bonds to their own crystal, and are bonded to the other: 3 O of GeO₂ (from Ge to Zr)."]}, "run_times": ["structure search with the learned potential PET-MAD and D3 (156 atoms): 450 s on 16 vCPUs (Intel Xeon).", "r²SCAN+rVV10 potentials and edges of a bulk crystal in our DFT code (6 atoms): 4 s on 16 vCPUs (AMD EPYC).", "HSE06 band edges of a bulk crystal in our DFT code (6 atoms): 5 s on 16 vCPUs (AMD EPYC).", "r²SCAN+rVV10 relaxation of a slab in our DFT code, 3 runs (60 to 156 atoms): 36 to 288 s each on 16 vCPUs (AMD EPYC).", "r²SCAN+rVV10 single point of a slab in our DFT code, 3 runs (60 to 156 atoms): 27 to 202 s each on 16 vCPUs (AMD EPYC)."]}